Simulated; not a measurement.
{"property": "ideal biaxial strength", "host": "ZrN", "host_structure": "rock-salt", "load": "biaxial tension in (1 0 0)", "series": ["Ideal strengths of rock-salt ZrN", "The ideal strength of rock-salt crystals in biaxial tension in (1 0 0)"], "definition": "The crystal is stretched equally along x and y, in (1 0 0), as in a strained film. It is free along the normal, and its atoms relax. The stress is the mean of xx and yy. The x axis is along [0 1 0]. The ideal strength is the first peak of the true stress against the engineering strain, along a path that keeps the cell's periodicity and the symmetry that the load leaves. It is an upper bound for a crystal with no defects, and real ones usually fail far below it.", "method": "r²SCAN, PBEsol and RPBE each relaxed the crystal and followed its own path, in VASP 6.6.1 (a patched build), in a cell of 2 atoms with 5,832 k-points and Methfessel–Paxton smearing of 0.2 eV. All values are from plane waves to 600 eV and the PAW datasets Zr_sv_GW and N_GW_new. Stresses were corrected for the basis's Pulay stress. An optimiser of ours relaxed whatever the load's symmetry leaves free, until what was left should change the stress by about 1% or 0.02 GPa, though a point, even the peak, can be some 6% high where the crystal is about to give way. The highest point was then nudged, within that symmetry, and relaxed again more tightly. A fall of under 2% or 0.12 GPa isn't counted as a peak. The peak is the highest calculated point, so its strain can be off by half a step, and its stress can be about 2% low. The runs had no spin, and at the highest stress a start from parallel moments found no lower state. r²SCAN's path was tested near its highest stress, and further back if it was unstable there. The test took the phonons by finite displacements (Phonopy), at the 16 wavevectors of a supercell of 32 atoms with 216 k-points, and long waves in every direction from the elastic constants under that stress. It misses instabilities at other wavevectors, and any that has healed by that strain. Wavevectors are in the conventional cell's reciprocal vectors. There is no spin–orbit coupling, zero-point motion or temperature.", "known_errors": "Values of this sort haven't been checked against measurements. In a sample of cases, a finer k-mesh with less smearing moved most peaks by under 1%, but several metals' by up to 7%. Where a curve pauses, the mesh can also decide whether that pause counts as the first peak, and so change the value severalfold. Single points in a second code, our DFT code, on the same structures gave most peak stresses within 2%, and all over 1 GPa within 6%. A metal's first slope is less certain than its peak. ", "peak_stress_GPa": {"r2SCAN": 35.0, "PBEsol": 36.4, "RPBE": 30.3}, "agreement": "The methods span 6.1 GPa, or 18% of their mean size.", "strain_at_the_peak_percent": {"r2SCAN": 14.0, "PBEsol": 14.0, "RPBE": 14.0}, "how_the_path_ends": {"r2SCAN, PBEsol and RPBE": "The stress passes through a smooth peak."}, "earlier_instability": "In r²SCAN the path becomes unstable at about 8.0% strain and 29.7 GPa, which is 85% of its highest stress, by a soft phonon at q = (0, 0.5, -0.5). Beyond that the crystal would leave this path. It may fail there, or turn into a less symmetric form that carries more, which wasn't followed.", "peak_stress_over_modulus_under_this_load_r2SCAN": 0.058, "unstrained_crystal": {"space_group": "Fm-3m (225)", "conventional_cell_to_which_the_indices_refer": {"r2SCAN": {"a_ang": 4.586}, "PBEsol": {"a_ang": 4.553}, "RPBE": {"a_ang": 4.619}}, "modulus_under_this_load_from_the_elastic_constants_r2SCAN_GPa": 609, "the_same_from_a_parabola_through_the_path's_first_three_points_r2SCAN_GPa": 603, "structure_r2SCAN": {"cell_ang": [[2.293, 2.293, 0.0], [0.0, 2.293, 2.293], [2.293, 0.0, 2.293]], "atoms_ang": ["Zr 0.000 0.000 0.000", "N 2.293 2.293 2.293"]}}, "path_r2SCAN": {"columns": ["strain_percent", "stress_GPa", "energy_meV_per_atom", "volume_change_percent", "strain_along_z_percent", "the_Zr–N_bond_that_stretches_most_ang"], "rows": ["0.0 | 0.0 | 0.0 | 0.0 | 0.0 | 2.293", "0.8 | 4.61 | 2.8 | 1.2 | -0.4 | 2.311", "2.0 | 10.7 | 16.9 | 3.1 | -0.9 | 2.339", "4.0 | 19.1 | 63.1 | 6.4 | -1.6 | 2.385", "6.0 | 25.4 | 132.5 | 9.8 | -2.3 | 2.431", "8.0 | 29.7 | 219.3 | 13.2 | -3.0 | 2.476", "10.0 | 32.9 | 319.0 | 16.7 | -3.5 | 2.522", "12.0 | 34.6 | 427.9 | 20.2 | -4.1 | 2.568", "14.0 | 35.0 | 541.5 | 23.8 | -4.8 | 2.614", "16.0 | 34.9 | 656.5 | 27.4 | -5.3 | 2.66", "18.0 | 34.4 | 771.9 | 31.1 | -5.8 | 2.706", "20.0 | 33.3 | 885.9 | 34.8 | -6.4 | 2.752"]}, "tests_of_stability_r2SCAN": {"columns": ["strain_percent", "lowest_phonon", "stiffness_of_the_softest_long_wave_GPa"], "rows": ["8.0 | 0.23i THz at q = (0, 0.5, -0.5) | 68.6", "10.0 | 1.56i THz at q = (0, 0.5, -0.5) | 47.2", "12.0 | 1.72i THz at q = (0, 0.5, -0.5) | 20.2"]}, "path_PBEsol_strain_percent_and_stress_GPa": "0.0 0.01; 0.8 4.86; 2.0 11.3; 4.0 20.1; 6.0 26.6; 8.0 31.2; 10.0 34.4; 12.0 36.1; 14.0 36.4; 16.0 36.3; 18.0 35.7", "path_RPBE_strain_percent_and_stress_GPa": "0.0 0.0; 0.8 4.14; 2.0 9.64; 4.0 17.1; 6.0 22.6; 8.0 26.4; 10.0 29.0; 12.0 30.2; 14.0 30.3; 16.0 30.1; 18.0 29.5", "at_the_highest_stress_r2SCAN": {"space_group": "I4/mmm (139)", "stresses_xx_yy_zz_yz_xz_xy_GPa_tension_positive": [35.0, 35.0, -0.04, 0.0, 0.0, 0.0], "bonds_in_the_cell_with_their_lengths_unstrained_and_here_ang": ["4 Zr–N: 2.29 to 2.61", "2 Zr–N: 2.29 to 2.18"], "structure": {"cell_ang": [[2.614, 2.614, 0.0], [0.0, 2.614, 2.184], [2.614, 0.0, 2.184]], "atoms_ang": ["Zr 0.000 0.000 0.000", "N 2.614 2.614 2.184"]}}, "run_times": ["r²SCAN relaxation of the crystal, in VASP (2 atoms): 193 s on 16 vCPUs (AMD EPYC).", "r²SCAN relaxations along the path, in VASP (2 atoms): 851 s on 16 vCPUs (AMD EPYC).", "r²SCAN single point at the peak, and a trial of moments, in VASP (2 atoms): 151 s on 16 vCPUs (AMD EPYC).", "r²SCAN phonons and stiffness of the unstrained crystal, in VASP (32 atoms): 1,596 s on 32 vCPUs (AMD EPYC).", "r²SCAN phonons and stiffness of the strained crystal, in VASP, 3 runs (32 atoms): 1,310 to 2,466 s each on 32 vCPUs (AMD EPYC, Intel Xeon).", "PBEsol relaxation of the crystal, in VASP (2 atoms): 30 s on 16 vCPUs (AMD EPYC).", "PBEsol relaxations along the path, in VASP (2 atoms): 349 s on 16 vCPUs (Intel Xeon).", "RPBE relaxation of the crystal, in VASP (2 atoms): 33 s on 16 vCPUs (AMD EPYC).", "RPBE relaxations along the path, in VASP (2 atoms): 319 s on 16 vCPUs (AMD EPYC)."]}